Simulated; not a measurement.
{"formula": "Y6Pt2Sn", "space_group": "Immm", "property": "orbital make-up of the electronic states", "method": {"name": "r²SCAN, with Löwdin's projections of the states", "program": "our DFT code", "known_error": "In our tests on 61 crystals, our DFT code and VASP agreed within 0.05 eV on a centre and 1 point on a share nine times in ten, but another choice of orbitals often changes a share by 10 to 60% of itself, and typically moves a centre by 0.1 eV, or by 0.3 for an early metal's d and 0.7 for a metal's p."}, "notes": ["Our DFT code projects the states on free atoms' orbitals, made orthogonal by Löwdin's method, and our own script averages over energy, so counts and shares are approximate.", "A shell's centre is the mean energy of the middle 80% of its filled states, over all its element's atoms, and its marks are the means around their 10% and 90% points. Its count includes its share of the bonds, so a formally empty shell has one too.", "Energies are from the Fermi level, and states are counted down to −12 eV, or −17 for Y 4d, Sn 5s and Sn 5p. A shell may have gaps between its marks, so its centre is a mean and needn't be a level. Weight in a distant band can pull a mark far out, and the centre too.", "Densities of states are of both spins, and are converged to about 5%, except beside narrow peaks and in dips. Those at the Fermi level are averaged over about 0.1 eV, so beside a steep edge they take in its tail.", "The rest of the states lies in shells that aren't named, such as most elements' outer s, or in no orbital, as between the atoms. Most metals' empty p shells aren't projected on, so their neighbours' counts and shares take in part of that weight.", "The d shell of Y is wide enough to take in part of the neighbours' states, so its weight in the filled states and at the Fermi level can be too high.", "These states are calculated without spin–orbit coupling, which would split Pt 5d and Sn 5p."], "structure": {"cell": {"a": 9.429, "b": 9.758, "c": 10.568}, "sites": [["Y", "8l", 0, 0.2984, 0.2319], ["Y", "8m", 0.1937, 0, 0.1684], ["Y", "8n", 0.2948, 0.3188, 0], ["Pt", "4g", 0, 0.1595, 0], ["Pt", "4i", 0, 0, 0.3648], ["Sn", "2b", 0, 0.5, 0.5], ["Sn", "2d", 0.5, 0, 0.5]], "relaxed_in": "r²SCAN", "starting_structure": "a guess, made by putting other elements into a known structure and scaling its cell"}, "values": {"filled_shells": {"Y 4d": {"electrons_per_atom": 2.0, "centre_eV": -1.85, "lower_mark_eV": -4.6, "upper_mark_eV": -0.2}, "Pt 5d": {"electrons_per_atom": 8.9, "centre_eV": -3.87, "lower_mark_eV": -4.6, "upper_mark_eV": -2.8}, "Sn 5s": {"electrons_per_atom": 1.4, "centre_eV": -7.78, "lower_mark_eV": -8.2, "upper_mark_eV": -5.2}, "Sn 5p": {"electrons_per_atom": 3.2, "centre_eV": -2.45, "lower_mark_eV": -4.0, "upper_mark_eV": -1.1}}, "states_at_the_fermi_level_per_eV_per_atom": 0.7, "mean_states_per_eV_per_atom_in_ranges_from_the_fermi_level": {"−1.5 to 0 eV": 0.68, "−0.3 to 0 eV": 0.81, "0 to 0.3 eV": 0.78, "0 to 1.5 eV": 1.13}, "shares_at_the_fermi_level_percent": {"Y 4d": 75, "Pt 5d": 4, "Sn 5p": 2, "the rest": 19}, "states_at_the_fermi_level_per_eV_per_atom_of_its_element": {"Y 4d": 0.78, "Pt 5d": 0.11, "Sn 5s": 0.028, "Sn 5p": 0.16}}, "ground_state": {"method": "r²SCAN", "program": "our DFT code", "energy_above_hull_meV_per_atom": 64, "magnetic_order": "none"}, "notes_on_the_results": {"notes": ["Within 1.5 eV of the Fermi level the density of states, per eV and atom and averaged over about 0.1 eV, is highest (1.61) at +0.90 eV. Within 1.5 eV of the Fermi level it is lowest (0.50) at −1.30 eV."]}, "run_times": {"this_property": ["Our DFT code, r²SCAN single point with density of states (18 atoms, 6×6×6 k-mesh, 10×10×10 k-mesh for the density of states): 2.5 min on 16 vCPUs (Intel Xeon)."]}}